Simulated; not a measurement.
{"formula": "Sr7Ni", "space_group": "C2/c", "property": "magnetic ground state among collinear orders", "method": {"name": "r²SCAN", "program": "dft", "known_error": "On metals of V to Ni other than oxides and halides in our tests, it told rightly whether a magnet has a net moment or is an antiferromagnet in 82 of 96, made strong magnets' net moments 14% too large on average, and gave moments to 13 of 22 that have no magnetic order. Its competing phases and elements may have used any of our builds. Put on one zero, their energies agreed within 0.13 meV per atom in nine of ten, but about one magnetic run in fifty ended in another state."}, "notes": ["The moments are spins alone, and a site's is that within a sphere whose radius is about 0.4 of its atom's shortest bond.", "Moments that are too large can reverse the polarisation's sign, as they do in iron.", "In our tests r²SCAN made most magnetic metals' net moments too large, a few by over half. A weak moment can be several times too large, and even a large one may not be real."], "caution": "Some of these results are doubtful; see the notes after them.", "values": {"magnetic_order": "ferromagnetic", "kind_of_order_is_decided_in_this_method": false, "net_moment_μB_per_formula_unit": 0.47, "magnetisation_T": 0.014, "site_moments_μB": {"Ni": 0.15}, "spin_polarisation_at_fermi_level_percent": -6, "list_of_orders": [{"order": "parallel spins", "energy_meV_per_magnetic_atom": 0}, {"order": "spins opposed in all of the Ni–Ni pairs at 8.24 Å", "energy_meV_per_magnetic_atom": 41}, {"order": "no moments", "energy_meV_per_magnetic_atom": 69}]}, "structure": {"cell": {"a": 14.855, "b": 7.438, "c": 14.713, "beta": 102.35}, "sites": [["Sr", "4e", 0, 0.0899, 0.25], ["Sr", "8f", 0.077, 0.4091, 0.8952], ["Sr", "8f", 0.1472, 0.072, 0.5353], ["Sr", "8f", 0.2143, 0.4115, 0.1722], ["Ni", "4c", 0.25, 0.25, 0]], "relaxed_in": "r²SCAN", "starting_structure": "a guess, made by putting other elements into another crystal's structure, and relaxing or resizing it with learned potentials"}, "ground_state": {"method": "r²SCAN", "program": "dft", "energy_above_hull_meV_per_atom": 12}, "notes_on_the_results": {"notes": ["A rougher run with slight opposed spins ended close enough in energy to parallel spins that those may not be the lowest, so the kind of order isn't decided.", "By their coarse meshes of k-points, the list's energies can be several meV off.", "The polarisation is averaged over about 0.1 eV, and is negative since it favours the minority spin.", "This is the lowest state found from 11 collinear starts. The list's distances and energies, per Ni, are from rougher runs with fewer k-points, on the structure relaxed from parallel spins. With the two compared states relaxed and with the full k-points, the best other state lies 39 meV per Ni higher. One rougher run, whose opposed spins are slight within the atomic spheres, ended 17.9 meV per Ni above parallel spins, and isn't counted among the other states. So parallel spins may lead by less or not at all."]}}